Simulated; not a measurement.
{"material": "Pnma Cd₂GeAs₄(001) on P4/nmm WO₃(001)", "family": "junctions of semiconductors and insulators", "design": {"substrate": "WO3", "film": "Cd2GeAs4", "fit": 1}, "method": "One abrupt interface between two stoichiometric slabs in vacuum, at 0 K, with the film strained to the substrate. Indices are on the axes of each space group's standard setting. Each crystal was relaxed beforehand in r²SCAN+rVV10 in VASP. The learned potential PET-MAD ranked its faces and endings, and with D3 chose the arrangement, and but for magnetic metals and some other magnets set the film's thinning and inner displacements and each slab's far face, which DFT holds as they are. r²SCAN+rVV10 in our DFT code (PAW, 480 eV, dipole correction) relaxed up to 6 Å on each side of the interface, and the same atoms of each slab alone, for up to three pairs of endings. The values are those of the pair with the highest work of separation less the cost of its two cuts, which is the potential's less what the bare slabs gain in DFT. Band edges are those of the unstrained bulk crystals in HSE06, plus any spin–orbit shift, lined up by the atoms' potentials in each slab's middle, and followed to the interface along any field there. The spin–orbit shifts of WO₃ and Cd₂GeAs₄ are from r²SCAN in VASP.", "check_against_measurements": {"summary": "The valence offsets were compared with published measurements on 103 pairs, whatever face was measured, and the conduction offsets on 40, many of them derived from measured gaps. They were 0.91 and 0.93 eV off (root mean square). Half of the valence offsets were within 0.38 eV, but 19 missed by over 1 eV, and the worst by 3.9 eV. Sorted afterwards, those with a face that is said to be made neutral by a partly filled plane, or with a warning of a field, did no better than predicting no change, and those with a gap of over 6 eV were about 1.2 eV off. The work and the dipole are unchecked. About a fifth of the library was added after this comparison: most of its magnets, ordered alloys and semimetals, every crystal of over 24 atoms, and those with Pr, Nd or a noble gas.", "properties": {"valence offset": {"bar": "missed, with a mean error in a change of 0.92 eV, against a bar of 0.35 and 1.76 for predicting no change", "least_change_taken_as_resolved": "0.95 eV"}, "conduction offset": {"bar": "missed, with a mean error in a change of 0.70 eV, against a bar of 0.35 and 1.42 for predicting no change", "least_change_taken_as_resolved": "0.95 eV"}}}, "warnings": ["Only those faces of Cd₂GeAs₄ that have small cells were tried, so it may have one of lower energy.", "Nothing tests how far the two crystals would react in time, or whether this interface could be grown. Other faces, endings or oxygen contents can give very different values."], "caution": "Some of these results are doubtful; see the notes after them.", "substrate": {"formula": "WO3", "space_group": "P4/nmm", "lattice_lengths_A": [5.302, 5.302, 3.92], "face": "(001)", "cells_in_the_ending": 1, "outer_planes_before_relaxing": "O, WO₄ at 2.0 Å, W at 2.3 Å (the cut goes through a plane of O₂, and leaves it partly filled, with O)", "on_the_relaxed_bare_face": "each element's outermost atom lies at a depth of 0.0 Å for O and 1.7 Å for W", "hse06_gap_eV": 1.66, "r2scan_rvv10_gap_without_spin_orbit_coupling_eV": 0.94, "spin_orbit_coupling_included": true, "bare_ionisation_energy_eV": 8.52, "bare_electron_affinity_eV": 6.85}, "film": {"formula": "Cd2GeAs4", "space_group": "Pnma", "lattice_lengths_A": [7.23, 7.416, 12.73], "face": "(001)", "cells_in_the_ending": 1, "outer_planes_before_relaxing": "As₂, Cd₂ at 0.6 Å, GeAs at 1.2 Å, As at 1.7 Å", "on_the_relaxed_bare_face": "each element's outermost atom lies at a depth of 0.0 Å for As, 1.2 Å for Cd and 1.3 Å for Ge", "note": "The lattice lengths are the unstrained crystal's, and the bare levels the strained film's.", "hse06_gap_eV": 0.73, "r2scan_rvv10_gap_without_spin_orbit_coupling_eV": 0.57, "spin_orbit_coupling_included": true, "bare_ionisation_energy_eV": 4.83, "bare_electron_affinity_eV": 4.1}, "fit": "1 cell of Cd₂GeAs₄(001) on 2 of WO₃(001), with [010] along [110], in 56.2 Å² and 152 atoms; the film is strained by +3.7% and +1.1% in the plane and −1.8% along its normal", "values": {"valence_offset_eV": 1.81, "conduction_offset_eV": 0.87, "work_of_separation_J_per_m2": 0.31, "shortest_distance_across_A": 1.78, "interface_dipole_eV": -1.88, "alignment": "a broken gap (type III), with the lower conduction edge in WO₃ and the higher valence edge in Cd₂GeAs₄"}, "standard_errors": {"valence_offset_eV": 0.2, "conduction_offset_eV": 0.2, "interface_dipole_eV": 0.2}, "definitions": {"valence_offset_eV": "The film's valence edge less the substrate's.", "conduction_offset_eV": "The film's conduction edge less the substrate's.", "work_of_separation_J_per_m2": "The energy to part the interface into two relaxed slabs, with the film still strained.", "shortest_distance_across_A": "The shortest distance between an atom of the substrate and one of the film.", "interface_dipole_eV": "How far joining raises the film's levels against the substrate's, from where a common vacuum level puts them.", "standard_errors": "Rough allowances for tied endings, a field in a slab, charge in r²SCAN's bands or a semimetal's gap on the k-mesh. They aren't statistical, and leave out the method's own error."}, "search": ["the learned potential PET-MAD, with D3's dispersion, relaxed 32 placings, and has a work of separation of 0.47 J/m² for this one", "WO₃ ends, before relaxing and in one cell of its face, in O, WO₄ at 2.0 Å, W at 2.3 Å (the cut goes through a plane of O₂, and leaves it partly filled, with O)", "Cd₂GeAs₄ ends, before relaxing and in one cell of its face, in As₂, Cd₂ at 0.6 Å, GeAs at 1.2 Å, As at 1.7 Å"], "other_endings": [], "bonding": "shortest distance across 1.78 Å (As–O, the film's atom first); contacts within 1.17 times their covalent radii and 0.7 Å of both atoms' shortest: As–O 1.8 per nm² at 1.78 Å, Cd–O 1.8 per nm² at 2.26 Å", "structure": {"cell_A": [[5.302, 5.302, 0.0], [-5.302, 5.302, 0.0], [0.0, 0.0, 61.44]], "symbols": "O W O O O O W O O W O O O O W O O W O O O O W O O W O O O O W O O W O O O O W O O W O O O O W O O W O O O O W O O W O O O O W O O W O O O O W O O W O O O O W O O W O O O O W O O W O O O O W O As As Cd Cd Ge As As As As Ge Cd Cd As As As As Cd Cd Ge As As As As Ge Cd Cd As As As As Cd Cd Ge As As As As Ge Cd Cd As As As As Cd Cd Ge As As As As Ge Cd Cd As As", "substrate_atoms": 96, "positions_from_the_learned_potential_A": [[-0.0, 2.65, 6.58], [0.01, 2.65, 8.26], [-1.35, 6.6, 8.54], [-3.95, 6.6, 8.54], [1.35, 4.01, 8.53], [3.94, 4.0, 8.53], [-2.65, 5.3, 8.95], [-0.0, 2.66, 10.59], [-2.65, 5.3, 10.67], [0.0, 2.65, 12.34], [-1.33, 6.63, 12.6], [1.33, 1.33, 12.6], [1.33, 3.98, 12.6], [3.98, 3.98, 12.6], [-2.65, 5.3, 12.85], [0.0, 2.65, 14.51], [-2.65, 5.3, 14.61], [0.0, 2.65, 16.26], [-1.33, 6.63, 16.52], [1.33, 1.33, 16.52], [1.33, 3.98, 16.52], [3.98, 3.98, 16.52], [-2.65, 5.3, 16.77], [0.0, 2.65, 18.43], [-2.65, 5.3, 18.53], [0.0, 2.65, 20.18], [-1.33, 6.63, 20.44], [1.33, 1.33, 20.44], [1.33, 3.98, 20.44], [3.98, 3.98, 20.44], [-2.65, 5.3, 20.69], [0.0, 2.65, 22.35], [-2.65, 5.3, 22.45], [0.0, 2.65, 24.1], [-1.33, 6.63, 24.36], [1.33, 1.33, 24.36], [1.33, 3.98, 24.36], [3.98, 3.98, 24.36], [-2.64, 5.3, 24.48], [-0.06, 2.8, 26.28], [-2.6, 5.23, 26.39], [0.06, 2.68, 27.99], [-1.3, 6.57, 28.38], [1.33, 1.37, 28.16], [1.27, 3.98, 28.52], [-1.34, 9.23, 28.46], [-2.66, 5.22, 28.27], [-2.91, 5.47, 30.17], [-0.0, 7.95, 6.58], [0.01, 7.96, 8.26], [3.95, 6.6, 8.54], [1.35, 6.6, 8.54], [-3.96, 4.01, 8.53], [-1.36, 4.0, 8.53], [2.66, 5.3, 8.95], [-0.0, 7.96, 10.59], [2.65, 5.3, 10.67], [0.0, 7.95, 12.34], [-1.33, 1.33, 12.6], [1.33, 6.63, 12.6], [1.33, 9.28, 12.6], [-1.33, 3.98, 12.6], [2.65, 5.3, 12.85], [0.0, 7.95, 14.51], [2.65, 5.3, 14.61], [0.0, 7.95, 16.26], [-1.33, 1.33, 16.52], [1.33, 6.63, 16.52], [1.33, 9.28, 16.52], [-1.33, 3.98, 16.52], [2.65, 5.3, 16.77], [0.0, 7.95, 18.43], [2.65, 5.3, 18.53], [0.0, 7.95, 20.18], [-1.33, 1.33, 20.44], [1.33, 6.63, 20.44], [1.33, 9.28, 20.44], [-1.33, 3.98, 20.44], [2.65, 5.3, 20.69], [0.0, 7.95, 22.35], [2.65, 5.3, 22.45], [0.0, 7.95, 24.1], [-1.33, 1.33, 24.36], [1.33, 6.63, 24.36], [1.33, 9.28, 24.36], [-1.33, 3.98, 24.36], [2.65, 5.3, 24.68], [-0.03, 7.91, 26.38], [2.65, 5.31, 26.44], [-0.05, 7.91, 28.09], [-1.25, 1.35, 28.45], [1.34, 6.66, 28.5], [1.27, 9.27, 28.33], [-1.35, 3.92, 28.51], [2.7, 5.35, 28.7], [2.76, 5.35, 30.45], [2.68, 5.06, 54.86], [-0.05, 2.33, 54.86], [-3.59, 6.08, 53.67], [-1.07, 8.61, 53.67], [0.72, 4.29, 53.6], [3.26, 7.05, 53.53], [-0.98, 5.99, 53.0], [0.58, 9.73, 51.89], [1.64, 3.37, 51.51], [4.18, 6.12, 51.44], [-2.2, 4.79, 50.87], [0.23, 7.21, 50.87], [2.15, 5.42, 50.27], [-0.42, 2.86, 50.28], [-0.49, 8.04, 48.46], [-3.05, 5.53, 48.46], [0.42, 2.17, 47.87], [2.87, 4.55, 47.88], [1.57, 8.77, 47.3], [-0.97, 5.98, 47.24], [3.24, 7.06, 46.76], [1.65, 3.38, 45.76], [0.55, 9.76, 45.28], [-1.98, 6.96, 45.22], [-0.83, 2.96, 44.66], [2.02, 5.88, 44.65], [0.07, 7.69, 44.06], [-2.67, 4.9, 44.06], [2.72, 5.04, 42.22], [-0.02, 2.25, 42.21], [-3.48, 5.61, 41.62], [-0.63, 8.53, 41.63], [0.67, 4.31, 41.05], [3.2, 7.1, 40.99], [-1.0, 6.03, 40.51], [0.59, 9.71, 39.51], [1.68, 3.33, 39.03], [4.21, 6.12, 38.97], [-2.23, 4.83, 38.41], [0.21, 7.21, 38.4], [2.16, 5.4, 37.81], [-0.4, 2.88, 37.81], [-0.47, 8.08, 36.0], [-3.03, 5.52, 35.96], [0.44, 2.13, 35.41], [2.89, 4.55, 35.43], [1.54, 8.79, 34.79], [-0.93, 6.01, 34.78], [3.18, 7.02, 34.33], [1.7, 3.36, 33.29], [0.55, 9.72, 32.7], [-1.84, 7.04, 32.76], [-0.77, 3.01, 32.5], [1.7, 5.95, 32.33], [0.02, 7.73, 31.34], [-2.54, 4.9, 31.76]], "relaxed_positions_A": [[-0.0, 2.65, 6.58], [0.01, 2.65, 8.26], [-1.35, 6.6, 8.54], [-3.95, 6.6, 8.54], [1.35, 4.01, 8.53], [3.94, 4.0, 8.53], [-2.65, 5.3, 8.95], [-0.0, 2.66, 10.59], [-2.65, 5.3, 10.67], [0.0, 2.65, 12.34], [-1.33, 6.63, 12.6], [1.33, 1.33, 12.6], [1.33, 3.98, 12.6], [3.98, 3.98, 12.6], [-2.65, 5.3, 12.85], [0.0, 2.65, 14.51], [-2.65, 5.3, 14.61], [0.0, 2.65, 16.26], [-1.33, 6.63, 16.52], [1.33, 1.33, 16.52], [1.33, 3.98, 16.52], [3.98, 3.98, 16.52], [-2.65, 5.3, 16.77], [0.0, 2.65, 18.43], [-2.65, 5.3, 18.53], [0.0, 2.65, 20.18], [-1.33, 6.63, 20.44], [1.33, 1.33, 20.44], [1.33, 3.98, 20.44], [3.98, 3.98, 20.44], [-2.65, 5.3, 20.69], [0.0, 2.65, 22.35], [-2.65, 5.3, 22.45], [0.0, 2.65, 24.1], [-1.33, 6.63, 24.36], [1.33, 1.33, 24.36], [1.33, 3.98, 24.36], [3.98, 3.98, 24.36], [-2.65, 5.3, 24.58], [-0.01, 2.73, 26.27], [-2.63, 5.3, 26.38], [-0.02, 2.71, 28.0], [-1.23, 6.54, 28.34], [1.4, 1.47, 28.27], [1.21, 4.06, 28.5], [-1.4, 9.17, 28.35], [-2.69, 5.35, 28.38], [-2.81, 5.34, 30.21], [-0.0, 7.95, 6.58], [0.01, 7.96, 8.26], [3.95, 6.6, 8.54], [1.35, 6.6, 8.54], [-3.96, 4.01, 8.53], [-1.36, 4.0, 8.53], [2.66, 5.3, 8.95], [-0.0, 7.96, 10.59], [2.65, 5.3, 10.67], [0.0, 7.95, 12.34], [-1.33, 1.33, 12.6], [1.33, 6.63, 12.6], [1.33, 9.28, 12.6], [-1.33, 3.98, 12.6], [2.65, 5.3, 12.85], [0.0, 7.95, 14.51], [2.65, 5.3, 14.61], [0.0, 7.95, 16.26], [-1.33, 1.33, 16.52], [1.33, 6.63, 16.52], [1.33, 9.28, 16.52], [-1.33, 3.98, 16.52], [2.65, 5.3, 16.77], [0.0, 7.95, 18.43], [2.65, 5.3, 18.53], [0.0, 7.95, 20.18], [-1.33, 1.33, 20.44], [1.33, 6.63, 20.44], [1.33, 9.28, 20.44], [-1.33, 3.98, 20.44], [2.65, 5.3, 20.69], [0.0, 7.95, 22.35], [2.65, 5.3, 22.45], [0.0, 7.95, 24.1], [-1.33, 1.33, 24.36], [1.33, 6.63, 24.36], [1.33, 9.28, 24.36], [-1.33, 3.98, 24.36], [2.65, 5.3, 24.64], [-0.0, 7.91, 26.28], [2.63, 5.29, 26.4], [0.02, 7.94, 28.0], [-1.2, 1.28, 28.36], [1.41, 6.73, 28.4], [1.21, 9.37, 28.26], [-1.42, 3.89, 28.41], [2.69, 5.3, 28.62], [2.8, 5.36, 30.36], [2.71, 5.06, 54.77], [-0.01, 2.33, 54.77], [-3.56, 6.08, 53.58], [-1.04, 8.61, 53.58], [0.76, 4.29, 53.51], [3.3, 7.05, 53.44], [-0.94, 5.99, 52.9], [0.61, 9.73, 51.8], [1.67, 3.37, 51.42], [4.22, 6.13, 51.35], [-2.17, 4.79, 50.78], [0.27, 7.21, 50.78], [2.18, 5.42, 50.18], [-0.38, 2.87, 50.19], [-0.45, 8.05, 48.37], [-3.01, 5.53, 48.37], [0.45, 2.17, 47.78], [2.9, 4.55, 47.79], [1.6, 8.77, 47.21], [-0.93, 5.98, 47.15], [3.28, 7.06, 46.67], [1.68, 3.38, 45.67], [0.59, 9.76, 45.19], [-1.95, 6.96, 45.13], [-0.8, 2.96, 44.56], [2.05, 5.88, 44.56], [0.11, 7.69, 43.97], [-2.63, 4.9, 43.97], [2.75, 5.04, 42.12], [0.01, 2.25, 42.12], [-3.45, 5.62, 41.53], [-0.6, 8.54, 41.54], [0.7, 4.31, 40.96], [3.24, 7.1, 40.9], [-0.97, 6.03, 40.42], [0.62, 9.71, 39.42], [1.72, 3.33, 38.94], [4.25, 6.12, 38.88], [-2.2, 4.83, 38.32], [0.25, 7.21, 38.31], [2.2, 5.4, 37.72], [-0.37, 2.88, 37.72], [-0.47, 8.12, 35.92], [-3.01, 5.55, 35.88], [0.46, 2.2, 35.27], [2.86, 4.59, 35.24], [1.6, 8.77, 34.73], [-0.89, 6.03, 34.74], [3.28, 7.04, 34.16], [1.61, 3.28, 33.09], [0.64, 9.72, 32.63], [-1.84, 7.03, 32.71], [-0.6, 2.22, 31.75], [1.69, 5.88, 32.26], [0.04, 7.73, 31.29], [-2.37, 4.74, 31.83]], "largest_force_eV_per_A": 0.078}, "notes_on_the_results": {"warnings": ["The slab of WO₃ carries a field, by which its levels are put 0.21 eV lower at the interface than in its middle. The values are less sure for that.", "WO₃'s bare levels, and so the dipole, are those of its partly filled plane, and may be far from a real surface's. So may the line-up, where the crystals hardly bond.", "In r²SCAN's narrower gaps the two crystals' bands overlap, so charge that passes between them may make the offsets too small.", "The comparison with measurements had no search of the whole zone, and took every spin–orbit shift from r²SCAN, so it doesn't test how the edges of Cd₂GeAs₄ are found here."]}, "run_times": ["structure search with the learned potential PET-MAD and D3 (152 atoms): 302 s on 16 vCPUs (Intel Xeon).", "r²SCAN+rVV10 potentials and edges of a bulk crystal in our DFT code, 2 runs (8 to 28 atoms): 8 to 20 s each on 16 vCPUs (AMD EPYC, Intel Xeon).", "HSE06 band edges of a bulk crystal in our DFT code (8 atoms): 5 s on 16 vCPUs (AMD EPYC).", "HSE06 band edges of a bulk crystal in our DFT code (28 atoms): 53 s on 60 vCPUs (AMD EPYC).", "r²SCAN+rVV10 relaxation of a slab in our DFT code, 3 runs (56 to 152 atoms): 65 to 932 s each on 16 vCPUs (AMD EPYC, Intel Xeon).", "r²SCAN+rVV10 single point of a slab in our DFT code, 3 runs (56 to 152 atoms): 77 to 477 s each on 16 vCPUs (Intel Xeon).", "HSE06 band edges of WO₃, at listed points and over the zone, in our DFT code (8 atoms): 8 s on 16 vCPUs (AMD EPYC).", "HSE06 band edges of Cd₂GeAs₄, at listed points and over the zone, in our DFT code (28 atoms): 30 s on 16 vCPUs (AMD EPYC)."]}